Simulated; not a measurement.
{"formula": "Ca2AsAt", "space_group": "R-3m", "property": "Bader charges", "method": {"name": "r²SCAN+rVV10, with Bader's analysis of the density", "program": "our DFT code", "known_error": "In our tests on over 100 crystals, our DFT code's and VASP's mean charges of an element differed by 0.01 e in the median, and by about 0.3 e at most, in perchlorates, where our DFT code's match a calculation with all the electrons."}, "notes": ["A Bader charge is not an oxidation state: in a salt it's usually smaller, and in an alloy it also counts how the atoms share the space.", "Our own script averages the atoms' charges, and gives any maximum of the density on a bond between two like atoms of a non-metal or metalloid to those atoms.", "The values leave out spin–orbit coupling.", "The remaining notes are on the crystal's structure and ground state.", "Nearly all the compounds of At from which the hull is built are copies of like elements' compounds, so a missing competing phase is likelier than usual.", "Spin–orbit coupling, left out unless a result names it, is strong in At. In our r²SCAN tests it raised four astatides' formation energies by 0.2 eV per At atom, lowered KAtF₄'s by as much, and narrowed the astatides' gaps by up to 0.9 eV.", "The gap in r²SCAN+rVV10 is typically 20 to 30% too narrow, by our tests.", "With spin–orbit coupling a gap in r²SCAN+rVV10 is usually too narrow, so it needn't be nearer the real one than the gap without."], "structure": {"cell": {"a": 4.397, "c": 22.649}, "sites": [["Ca", "6c", 0, 0, 0.2703], ["As", "3a", 0, 0, 0], ["At", "3b", 0, 0, 0.5]], "relaxed_in": "r²SCAN+rVV10", "starting_structure": "a guess, made by putting other elements into another crystal's structure, with its cell estimated from like compounds, by learned potentials and a fit to DFT's volumes"}, "values": {"mean_charges_e": {"Ca": 1.44, "As": -2.04, "At": -0.84}, "mean_basin_volumes_Å3": {"Ca": 15.2, "As": 43.7, "At": 52.4}}, "ground_state": {"method": "r²SCAN+rVV10", "program": "our DFT code", "energy_above_hull_meV_per_atom": 0, "magnetic_order": "none"}, "run_times": {"this_property": ["Our DFT code, r²SCAN+rVV10 single point with Bader charges (4 atoms, 338 k-points): 27 s on 4 vCPUs (Intel Xeon)."]}}